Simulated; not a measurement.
{"material": "P4₂/nmc ZrO₂(001) on Ibam Ba₂ZnSb₂(010)", "family": "junctions of semiconductors and insulators", "design": {"substrate": "Ba2ZnSb2", "film": "ZrO2 P4_2/nmc", "fit": 1}, "method": "One abrupt interface between two stoichiometric slabs in vacuum, at 0 K, with the film strained to the substrate. Indices are on the axes of each space group's standard setting. Each crystal was relaxed beforehand in r²SCAN+rVV10 in VASP. The learned potential PET-MAD ranked its faces and endings, and with D3 chose the arrangement, and but for magnetic metals and some other magnets set the film's thinning and inner displacements and each slab's far face, which DFT holds as they are. r²SCAN+rVV10 in our DFT code (PAW, 480 eV, dipole correction) relaxed up to 6 Å on each side of the interface, and the same atoms of each slab alone, for up to three pairs of endings. The values are those of the pair with the highest work of separation less the cost of its two cuts, which is the potential's less what the bare slabs gain in DFT. Band edges are those of the unstrained bulk crystals in HSE06, plus any spin–orbit shift from r²SCAN in VASP, lined up by the atoms' potentials in each slab's middle, and followed to the interface along any field there.", "check_against_measurements": {"summary": "The valence offsets were compared with published measurements on 103 pairs, whatever face was measured, and the conduction offsets on 40, many of them derived from measured gaps. They were 0.91 and 0.93 eV off (root mean square). Half of the valence offsets were within 0.38 eV, but 19 missed by over 1 eV, and the worst by 3.9 eV. Sorted afterwards, those with a face that is said to be made neutral by a partly filled plane, or with a warning of a field, did no better than predicting no change, and those with a gap of over 6 eV were about 1.2 eV off. The work and the dipole are unchecked. About a fifth of the library was added after this comparison: most of its magnets, ordered alloys and semimetals, every crystal of over 24 atoms, and those with Pr, Nd or a noble gas.", "properties": {"valence offset": {"bar": "missed, with a mean error in a change of 0.92 eV, against a bar of 0.35 and 1.76 for predicting no change", "least_change_taken_as_resolved": "0.95 eV"}, "conduction offset": {"bar": "missed, with a mean error in a change of 0.70 eV, against a bar of 0.35 and 1.42 for predicting no change", "least_change_taken_as_resolved": "0.95 eV"}}}, "known_limit": "Our DFT code often warns that a k-mesh, which is shifted off Γ, lacks the crystal's symmetry. For 107 bulk crystals with that warning, the HSE06 gaps were within 0.1 eV of VASP's. Its effect on the slabs is untested.", "warnings": ["Nothing tests how far the two crystals would react in time, or whether this interface could be grown. Other faces, endings or oxygen contents can give very different values."], "substrate": {"formula": "Ba2ZnSb2", "space_group": "Ibam", "lattice_lengths_A": [7.205, 14.174, 6.968], "face": "(010)", "cells_in_the_ending": 1, "outer_planes_before_relaxing": "Ba₂, Sb₂ at 0.4 Å, Zn₂ at 1.9 Å", "on_the_relaxed_bare_face": "each element's outermost atom lies at a depth of 0.0 Å for Ba, 0.3 Å for Sb and 1.9 Å for Zn", "hse06_gap_eV": 0.62, "r2scan_rvv10_gap_without_spin_orbit_coupling_eV": 0.56, "spin_orbit_coupling_included": true, "bare_ionisation_energy_eV": 3.01, "bare_electron_affinity_eV": 2.4}, "film": {"formula": "ZrO2", "space_group": "P4_2/nmc", "lattice_lengths_A": [3.596, 3.596, 5.201], "face": "(001)", "cells_in_the_ending": 1, "outer_planes_before_relaxing": "O, Zr at 1.0 Å, O at 2.1 Å, O at 2.6 Å", "on_the_relaxed_bare_face": "each element's outermost atom lies at a depth of 0.0 Å for O and 0.9 Å for Zr", "note": "The lattice lengths are the unstrained crystal's, and the bare levels the strained film's.", "hse06_gap_eV": 5.69, "r2scan_rvv10_gap_without_spin_orbit_coupling_eV": 4.58, "spin_orbit_coupling_included": true, "bare_ionisation_energy_eV": 8.8, "bare_electron_affinity_eV": 3.11}, "fit": "4 cells of ZrO₂(001) on 1 of Ba₂ZnSb₂(010), with [010] along [001], in 50.2 Å² and 124 atoms; the film is strained by +0.2% and −3.1% in the plane and +0.8% along its normal", "values": {"valence_offset_eV": -4.41, "conduction_offset_eV": 0.67, "work_of_separation_J_per_m2": 0.82, "shortest_distance_across_A": 2.73, "interface_dipole_eV": 1.38, "alignment": "straddling (type I), with the lower conduction edge in Ba₂ZnSb₂ and the higher valence edge in Ba₂ZnSb₂"}, "standard_errors": {}, "definitions": {"valence_offset_eV": "The film's valence edge less the substrate's.", "conduction_offset_eV": "The film's conduction edge less the substrate's.", "work_of_separation_J_per_m2": "The energy to part the interface into two relaxed slabs, with the film still strained.", "shortest_distance_across_A": "The shortest distance between an atom of the substrate and one of the film.", "interface_dipole_eV": "How far joining raises the film's levels against the substrate's, from where a common vacuum level puts them."}, "search": ["the learned potential PET-MAD, with D3's dispersion, relaxed 32 placings, and has a work of separation of 0.90 J/m² for this one", "Ba₂ZnSb₂ ends, before relaxing and in one cell of its face, in Ba₂, Sb₂ at 0.4 Å, Zn₂ at 1.9 Å", "ZrO₂ ends, before relaxing and in one cell of its face, in O, Zr at 1.0 Å, O at 2.1 Å, O at 2.6 Å"], "other_endings": [], "bonding": "shortest distance across 2.73 Å (O–Ba, the film's atom first); contacts within 1.17 times their covalent radii and 0.7 Å of both atoms' shortest: O–Ba 8.0 per nm² at 2.73–2.89 Å, Zr–Sb 4.0 per nm² at 3.23–3.25 Å", "structure": {"cell_A": [[6.968, 0.0, 0.0], [0.0, 7.205, 0.0], [0.0, 0.0, 60.48]], "symbols": "Ba Ba Sb Sb Zn Zn Sb Sb Ba Ba Ba Ba Sb Sb Zn Zn Sb Sb Ba Ba Ba Ba Sb Sb Zn Zn Sb Sb Ba Ba Ba Ba Sb Sb Zn Zn Sb Sb Ba Ba O Zr O O Zr O O Zr O O Zr O O Zr O O Zr O O Zr O O Zr O O Zr O O Zr O O Zr O O Zr O O Zr O O Zr O O Zr O O Zr O O Zr O O Zr O O Zr O O Zr O O Zr O O Zr O O Zr O O Zr O O Zr O O Zr O O Zr O O Zr O", "substrate_atoms": 40, "positions_from_the_learned_potential_A": [[0.0, 5.69, 7.62], [3.49, 1.53, 7.62], [3.49, 5.1, 7.97], [0.0, 2.13, 7.97], [1.75, 3.61, 9.54], [5.23, 3.61, 9.54], [3.49, 2.13, 11.06], [0.01, 5.09, 11.06], [0.01, 1.45, 11.47], [3.49, 5.76, 11.47], [3.48, 2.14, 14.64], [0.0, 5.07, 14.64], [0.0, 1.48, 15.01], [3.48, 5.73, 15.01], [5.23, 0.0, 16.58], [1.74, 0.0, 16.58], [0.0, 5.73, 18.14], [3.48, 1.48, 18.14], [3.48, 5.07, 18.52], [6.97, 2.14, 18.52], [0.0, 5.74, 21.73], [3.48, 1.46, 21.73], [3.48, 5.08, 22.1], [0.0, 2.12, 22.1], [1.74, 3.6, 23.66], [5.23, 3.6, 23.66], [3.48, 2.12, 25.23], [0.0, 5.08, 25.23], [6.97, 1.46, 25.6], [3.48, 5.74, 25.6], [3.5, 2.19, 28.81], [0.02, 5.05, 28.81], [0.02, 1.46, 29.14], [3.5, 5.79, 29.14], [5.25, 0.02, 30.74], [1.76, 0.02, 30.73], [0.02, 5.64, 32.2], [3.51, 1.59, 32.21], [3.51, 5.16, 32.68], [0.02, 2.09, 32.69], [1.78, 5.06, 52.86], [3.52, 5.06, 51.86], [3.52, 6.86, 50.92], [1.78, 5.06, 50.21], [1.77, 6.86, 49.24], [3.51, 6.87, 48.19], [1.77, 5.07, 47.62], [3.51, 5.07, 46.57], [3.51, 6.87, 45.54], [1.77, 5.06, 45.01], [1.77, 6.86, 43.97], [3.51, 6.87, 42.9], [1.77, 5.06, 42.4], [3.51, 5.07, 41.33], [3.5, 6.85, 40.3], [1.69, 5.09, 39.68], [1.74, 6.87, 38.71], [3.51, 6.93, 37.72], [1.52, 5.53, 36.77], [3.51, 5.32, 36.23], [3.51, 6.89, 34.96], [5.26, 5.06, 52.86], [0.04, 5.06, 51.86], [0.04, 6.86, 50.92], [5.26, 5.06, 50.21], [5.25, 6.86, 49.24], [0.03, 6.87, 48.19], [5.25, 5.07, 47.62], [0.03, 5.07, 46.57], [0.02, 6.87, 45.54], [5.25, 5.06, 45.01], [5.25, 6.86, 43.97], [0.03, 6.87, 42.9], [5.25, 5.06, 42.4], [0.03, 5.07, 41.33], [0.02, 6.89, 40.29], [5.32, 5.09, 39.68], [5.29, 6.87, 38.71], [0.03, 0.33, 37.78], [5.5, 5.53, 36.77], [0.03, 5.56, 35.48], [0.02, 0.37, 34.94], [1.78, 1.46, 52.86], [3.52, 1.46, 51.86], [3.52, 3.26, 50.92], [1.78, 1.46, 50.21], [1.77, 3.26, 49.24], [3.51, 3.27, 48.19], [1.77, 1.47, 47.62], [3.51, 1.46, 46.57], [3.51, 3.26, 45.54], [1.77, 1.46, 45.01], [1.77, 3.26, 43.97], [3.51, 3.26, 42.9], [1.77, 1.46, 42.4], [3.51, 1.46, 41.33], [3.51, 3.28, 40.3], [1.83, 1.48, 39.69], [1.8, 3.27, 38.75], [3.51, 3.92, 37.83], [2.01, 1.91, 36.8], [3.51, 1.69, 35.52], [3.51, 3.73, 34.96], [5.26, 1.46, 52.86], [0.04, 1.46, 51.86], [0.04, 3.26, 50.92], [5.26, 1.46, 50.21], [5.25, 3.26, 49.24], [0.03, 3.27, 48.19], [5.25, 1.47, 47.62], [0.03, 1.46, 46.57], [0.02, 3.26, 45.54], [5.25, 1.46, 45.01], [5.25, 3.26, 43.97], [0.03, 3.26, 42.9], [5.25, 1.46, 42.4], [0.03, 1.46, 41.33], [0.02, 3.24, 40.31], [5.17, 1.47, 39.69], [5.22, 3.27, 38.75], [0.02, 3.36, 37.78], [5.01, 1.91, 36.8], [0.03, 1.9, 36.23], [0.03, 3.52, 34.97]], "relaxed_positions_A": [[0.0, 5.69, 7.62], [3.49, 1.53, 7.62], [3.49, 5.1, 7.97], [0.0, 2.13, 7.97], [1.75, 3.61, 9.54], [5.23, 3.61, 9.54], [3.49, 2.13, 11.06], [0.01, 5.09, 11.06], [0.01, 1.45, 11.47], [3.49, 5.76, 11.47], [3.48, 2.14, 14.64], [0.0, 5.07, 14.64], [0.0, 1.48, 15.01], [3.48, 5.73, 15.01], [5.23, 0.0, 16.58], [1.74, 0.0, 16.58], [0.0, 5.73, 18.14], [3.48, 1.48, 18.14], [3.48, 5.07, 18.52], [6.97, 2.14, 18.52], [0.0, 5.74, 21.73], [3.48, 1.46, 21.73], [3.48, 5.08, 22.1], [0.0, 2.12, 22.1], [1.74, 3.6, 23.66], [5.23, 3.6, 23.66], [3.48, 2.12, 25.23], [0.0, 5.08, 25.23], [6.97, 1.46, 25.6], [3.48, 5.74, 25.6], [3.5, 2.17, 28.81], [0.01, 5.07, 28.81], [0.01, 1.47, 29.17], [3.5, 5.77, 29.17], [5.24, 0.02, 30.74], [1.76, 0.02, 30.74], [0.02, 5.64, 32.25], [3.5, 1.61, 32.26], [3.5, 5.16, 32.67], [0.02, 2.09, 32.67], [1.77, 5.05, 52.87], [3.52, 5.05, 51.87], [3.52, 6.85, 50.93], [1.77, 5.05, 50.22], [1.76, 6.85, 49.25], [3.51, 6.86, 48.2], [1.76, 5.06, 47.63], [3.5, 5.05, 46.58], [3.5, 6.85, 45.55], [1.76, 5.05, 45.02], [1.76, 6.85, 43.98], [3.5, 6.86, 42.91], [1.76, 5.05, 42.41], [3.5, 5.05, 41.34], [3.5, 6.84, 40.34], [1.69, 5.08, 39.71], [1.73, 6.86, 38.71], [3.5, 6.91, 37.76], [1.52, 5.51, 36.8], [3.51, 5.32, 36.23], [3.5, 6.89, 34.99], [5.26, 5.05, 52.87], [0.03, 5.05, 51.87], [0.03, 6.85, 50.93], [5.26, 5.05, 50.22], [5.25, 6.85, 49.25], [0.02, 6.86, 48.2], [5.25, 5.06, 47.63], [0.02, 5.05, 46.58], [0.02, 6.85, 45.55], [5.25, 5.05, 45.02], [5.25, 6.85, 43.98], [0.02, 6.86, 42.91], [5.25, 5.05, 42.41], [0.02, 5.05, 41.34], [0.02, 6.87, 40.32], [5.32, 5.08, 39.71], [5.28, 6.86, 38.71], [0.02, 0.33, 37.82], [5.49, 5.51, 36.8], [0.02, 5.54, 35.48], [0.02, 0.36, 34.98], [1.77, 1.45, 52.87], [3.52, 1.45, 51.87], [3.52, 3.25, 50.93], [1.77, 1.45, 50.22], [1.76, 3.25, 49.25], [3.51, 3.25, 48.2], [1.76, 1.45, 47.63], [3.5, 1.45, 46.58], [3.5, 3.25, 45.55], [1.76, 1.45, 45.02], [1.76, 3.25, 43.98], [3.5, 3.25, 42.91], [1.76, 1.45, 42.41], [3.5, 1.45, 41.34], [3.51, 3.27, 40.33], [1.83, 1.47, 39.71], [1.8, 3.26, 38.75], [3.51, 3.92, 37.86], [2.01, 1.91, 36.82], [3.5, 1.69, 35.51], [3.51, 3.73, 35.0], [5.26, 1.45, 52.87], [0.03, 1.45, 51.87], [0.03, 3.25, 50.93], [5.26, 1.45, 50.22], [5.25, 3.25, 49.25], [0.02, 3.25, 48.2], [5.25, 1.45, 47.63], [0.02, 1.45, 46.58], [0.02, 3.25, 45.55], [5.25, 1.45, 45.02], [5.25, 3.25, 43.98], [0.02, 3.25, 42.91], [5.25, 1.45, 42.41], [0.02, 1.45, 41.34], [0.02, 3.23, 40.35], [5.18, 1.47, 39.71], [5.21, 3.26, 38.75], [0.02, 3.34, 37.81], [5.0, 1.9, 36.82], [0.02, 1.89, 36.23], [0.02, 3.51, 35.0]], "largest_force_eV_per_A": 0.005}, "notes_on_the_results": {"warnings": ["In the slab of ZrO₂, the elements' potentials have shifted from the bulk's by amounts that differ by 0.25 eV, and their mean places its edges."]}, "run_times": ["structure search with the learned potential PET-MAD and D3 (124 atoms): 231 s on 16 vCPUs (AMD EPYC).", "r²SCAN+rVV10 potentials and edges of a bulk crystal in our DFT code, 2 runs (6 to 10 atoms): 4 to 10 s each on 16 vCPUs (AMD EPYC).", "HSE06 band edges of a bulk crystal in our DFT code, 2 runs (6 to 10 atoms): 6 to 20 s each on 16 vCPUs (AMD EPYC).", "r²SCAN+rVV10 relaxation of a slab in our DFT code, 3 runs (40 to 124 atoms): 42 to 288 s each on 16 vCPUs (AMD EPYC, Intel Xeon).", "r²SCAN+rVV10 single point of a slab in our DFT code, 3 runs (40 to 124 atoms): 41 to 306 s each on 16 vCPUs (AMD EPYC, Intel Xeon)."]}